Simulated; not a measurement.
{"material": "P2₁/m TiS₃(10-1) on F-43m InSb(110)", "family": "junctions of semiconductors and insulators", "design": {"substrate": "InSb", "film": "TiS3", "fit": 1}, "method": "One abrupt interface between two stoichiometric slabs in vacuum, at 0 K, with the film strained to the substrate. Indices are on the axes of each space group's standard setting. Each crystal was relaxed beforehand in r²SCAN+rVV10 in VASP. The learned potential PET-MAD ranked its faces and endings, and with D3 chose the arrangement, and but for magnetic metals and some other magnets set the film's thinning and inner displacements and each slab's far face, which DFT holds as they are. r²SCAN+rVV10 in our DFT code (PAW, 480 eV, dipole correction) relaxed up to 6 Å on each side of the interface, and the same atoms of each slab alone, for up to three pairs of endings. The values are those of the pair with the highest work of separation less the cost of its two cuts, which is the potential's less what the bare slabs gain in DFT. Band edges are those of the unstrained bulk crystals in HSE06, plus any spin–orbit shift from r²SCAN in VASP, lined up by the atoms' potentials in each slab's middle, and followed to the interface along any field there.", "check_against_measurements": {"summary": "The valence offsets were compared with published measurements on 103 pairs, whatever face was measured, and the conduction offsets on 40, many of them derived from measured gaps. They were 0.91 and 0.93 eV off (root mean square). Half of the valence offsets were within 0.38 eV, but 19 missed by over 1 eV, and the worst by 3.9 eV. Sorted afterwards, those with a face that is said to be made neutral by a partly filled plane, or with a warning of a field, did no better than predicting no change, and those with a gap of over 6 eV were about 1.2 eV off. The work and the dipole are unchecked. About a fifth of the library was added after this comparison: most of its magnets, ordered alloys and semimetals, every crystal of over 24 atoms, and those with Pr, Nd or a noble gas.", "properties": {"valence offset": {"bar": "missed, with a mean error in a change of 0.92 eV, against a bar of 0.35 and 1.76 for predicting no change", "least_change_taken_as_resolved": "0.95 eV"}, "conduction offset": {"bar": "missed, with a mean error in a change of 0.70 eV, against a bar of 0.35 and 1.42 for predicting no change", "least_change_taken_as_resolved": "0.95 eV"}}}, "known_limit": "Our DFT code often warns that a k-mesh, which is shifted off Γ, lacks the crystal's symmetry. For 107 bulk crystals with that warning, the HSE06 gaps were within 0.1 eV of VASP's. Its effect on the slabs is untested.", "warnings": ["Nothing tests how far the two crystals would react in time, or whether this interface could be grown. Other faces, endings or oxygen contents can give very different values."], "caution": "Some of these results are doubtful; see the notes after them.", "substrate": {"formula": "InSb", "space_group": "F-43m", "lattice_lengths_A": [6.528, 6.528, 6.528], "face": "(110)", "cells_in_the_ending": 1, "outer_planes_before_relaxing": "InSb, InSb at 2.3 Å", "on_the_relaxed_bare_face": "each element's outermost atom lies at a depth of 0.0 Å for Sb and 0.8 Å for In", "hse06_gap_eV": 0.09, "r2scan_rvv10_gap_without_spin_orbit_coupling_eV": 0.09, "spin_orbit_coupling_included": true, "bare_ionisation_energy_eV": 4.61, "bare_electron_affinity_eV": 4.52}, "film": {"formula": "TiS3", "space_group": "P2_1/m", "lattice_lengths_A": [4.988, 3.403, 8.81], "face": "(10-1)", "cells_in_the_ending": 1, "outer_planes_before_relaxing": "S, S₂ at 0.4 Å, Ti at 0.7 Å, Ti at 1.9 Å", "on_the_relaxed_bare_face": "each element's outermost atom lies at a depth of 0.0 Å for S and 0.9 Å for Ti", "note": "The lattice lengths are the unstrained crystal's, and the bare levels the strained film's.", "hse06_gap_eV": 1.09, "r2scan_rvv10_gap_without_spin_orbit_coupling_eV": 0.49, "spin_orbit_coupling_included": false, "bare_ionisation_energy_eV": 5.63, "bare_electron_affinity_eV": 4.55}, "fit": "2 cells of TiS₃(10-1) on 2 of InSb(110), with [010] along [001], in 60.3 Å² and 120 atoms; the film is strained by −3.3% and −4.1% in the plane and +2.8% along its normal", "values": {"valence_offset_eV": -0.65, "conduction_offset_eV": 0.34, "work_of_separation_J_per_m2": 0.38, "shortest_distance_across_A": 2.71, "interface_dipole_eV": 0.37, "alignment": "straddling (type I), with the lower conduction edge in InSb and the higher valence edge in InSb"}, "standard_errors": {}, "definitions": {"valence_offset_eV": "The film's valence edge less the substrate's.", "conduction_offset_eV": "The film's conduction edge less the substrate's.", "work_of_separation_J_per_m2": "The energy to part the interface into two relaxed slabs, with the film still strained.", "shortest_distance_across_A": "The shortest distance between an atom of the substrate and one of the film.", "interface_dipole_eV": "How far joining raises the film's levels against the substrate's, from where a common vacuum level puts them."}, "search": ["the learned potential PET-MAD, with D3's dispersion, relaxed 32 placings, and has a work of separation of 0.36 J/m² for this one", "InSb ends, before relaxing and in one cell of its face, in InSb, InSb at 2.3 Å", "TiS₃ ends, before relaxing and in one cell of its face, in S, S₂ at 0.4 Å, Ti at 0.7 Å, Ti at 1.9 Å"], "other_endings": [], "bonding": "shortest distance across 2.71 Å (S–In, the film's atom first); contacts within 1.17 times their covalent radii and 0.7 Å of both atoms' shortest: S–In 1.7 per nm² at 2.71 Å, Ti–Sb 1.7 per nm² at 3.31 Å", "structure": {"cell_A": [[0.0, 6.528, 0.0], [-9.231, 0.0, 0.0], [0.0, 0.0, 60.48]], "symbols": "In Sb In Sb In Sb In Sb In Sb In Sb In Sb In Sb In Sb In Sb In Sb In Sb In Sb In Sb In Sb In Sb In Sb In Sb In Sb In Sb S S S Ti Ti S S S S S S Ti Ti S S S S S S Ti Ti S S S S S S Ti Ti S S S S S S Ti Ti S S S S S S Ti Ti S S S S S S Ti Ti S S S S S S Ti Ti S S S S S S Ti Ti S S S S S S Ti Ti S S S", "substrate_atoms": 40, "positions_from_the_learned_potential_A": [[-2.31, 3.73, 8.54], [-4.62, 5.1, 7.72], [-4.61, 6.47, 10.22], [-2.3, 1.58, 10.31], [-2.31, 3.26, 12.59], [-4.62, 4.9, 12.59], [-4.62, 0.0, 14.9], [-2.31, 1.63, 14.9], [-2.31, 3.26, 17.2], [-4.62, 4.9, 17.2], [-4.62, 0.0, 19.51], [-2.31, 1.63, 19.51], [-2.31, 3.26, 21.82], [-4.62, 4.9, 21.82], [-4.62, 0.0, 24.13], [-2.31, 1.63, 24.13], [-2.28, 3.24, 26.44], [-4.63, 4.8, 26.35], [-4.56, 0.39, 28.15], [-2.31, 1.86, 28.88], [-6.93, 3.73, 8.54], [-9.23, 5.1, 7.72], [-9.22, 6.47, 10.22], [-6.92, 1.58, 10.31], [-6.92, 3.26, 12.59], [0.0, 4.9, 12.59], [0.0, 0.0, 14.9], [-6.92, 1.63, 14.9], [-6.92, 3.26, 17.2], [0.0, 4.9, 17.2], [0.0, 0.0, 19.51], [-6.92, 1.63, 19.51], [-6.92, 3.26, 21.82], [0.0, 4.9, 21.82], [0.0, 0.0, 24.13], [-6.92, 1.63, 24.13], [-7.01, 3.24, 26.47], [-0.02, 4.92, 26.47], [-0.04, 0.27, 28.61], [-6.9, 1.74, 28.85], [-7.76, 4.78, 52.76], [-1.74, 4.79, 52.57], [-5.07, 3.15, 52.33], [-0.02, 3.15, 51.89], [-6.06, 4.78, 50.79], [-1.28, 4.78, 50.57], [-4.28, 3.15, 50.44], [-7.67, 3.15, 49.99], [-5.87, 4.77, 48.09], [-0.03, 4.79, 47.7], [-3.14, 3.11, 47.64], [-7.48, 3.15, 47.34], [-4.14, 4.76, 46.12], [-8.48, 4.8, 45.81], [-2.37, 3.12, 45.76], [-5.76, 3.14, 45.37], [-3.92, 4.77, 43.4], [-7.32, 4.79, 43.0], [-1.2, 3.11, 42.95], [-5.54, 3.15, 42.65], [-2.2, 4.76, 41.42], [-6.54, 4.8, 41.12], [-0.42, 3.12, 41.07], [-3.81, 3.14, 40.67], [-1.98, 4.77, 38.7], [-5.37, 4.79, 38.31], [-8.48, 3.11, 38.26], [-3.59, 3.15, 37.95], [-0.25, 4.76, 36.73], [-4.59, 4.8, 36.43], [-7.71, 3.12, 36.37], [-1.87, 3.14, 36.01], [-0.1, 4.78, 34.07], [-3.51, 4.75, 33.62], [-6.56, 3.14, 33.62], [-1.71, 3.13, 33.3], [-7.71, 4.73, 32.2], [-2.69, 4.76, 31.74], [-5.94, 3.14, 31.64], [-9.22, 3.14, 31.31], [-7.76, 1.52, 52.76], [-1.74, 1.52, 52.57], [-5.07, 6.41, 52.33], [-0.02, 6.42, 51.89], [-6.06, 1.52, 50.79], [-1.28, 1.52, 50.57], [-4.28, 6.41, 50.44], [-7.67, 6.41, 49.99], [-5.87, 1.51, 48.09], [-0.03, 1.53, 47.7], [-3.14, 6.38, 47.64], [-7.48, 6.42, 47.34], [-4.14, 1.5, 46.12], [-8.48, 1.54, 45.81], [-2.37, 6.39, 45.76], [-5.76, 6.41, 45.37], [-3.92, 1.51, 43.4], [-7.32, 1.53, 43.0], [-1.2, 6.38, 42.95], [-5.54, 6.42, 42.65], [-2.2, 1.5, 41.42], [-6.54, 1.54, 41.12], [-0.42, 6.39, 41.07], [-3.81, 6.41, 40.67], [-1.98, 1.51, 38.7], [-5.37, 1.53, 38.31], [-8.48, 6.38, 38.26], [-3.59, 6.42, 37.95], [-0.25, 1.5, 36.73], [-4.59, 1.54, 36.43], [-7.71, 6.39, 36.37], [-1.88, 6.39, 36.01], [-0.09, 1.48, 34.03], [-3.45, 1.49, 33.81], [-6.47, 6.4, 33.49], [-1.74, 6.4, 33.29], [-7.66, 1.53, 32.12], [-2.84, 1.53, 31.83], [-6.0, 6.37, 31.47], [-0.0, 6.38, 31.27]], "relaxed_positions_A": [[-2.31, 3.73, 8.54], [-4.62, 5.1, 7.72], [-4.61, 6.47, 10.22], [-2.3, 1.58, 10.31], [-2.31, 3.26, 12.59], [-4.62, 4.9, 12.59], [-4.62, 0.0, 14.9], [-2.31, 1.63, 14.9], [-2.31, 3.26, 17.2], [-4.62, 4.9, 17.2], [-4.62, 0.0, 19.51], [-2.31, 1.63, 19.51], [-2.31, 3.26, 21.82], [-4.62, 4.9, 21.82], [-4.62, 0.0, 24.13], [-2.31, 1.63, 24.13], [-2.27, 3.24, 26.43], [-4.62, 4.81, 26.38], [-4.55, 0.39, 28.2], [-2.33, 1.91, 28.89], [-6.93, 3.73, 8.54], [-9.23, 5.1, 7.72], [-9.22, 6.47, 10.22], [-6.92, 1.58, 10.31], [-6.92, 3.26, 12.59], [0.0, 4.9, 12.59], [0.0, 0.0, 14.9], [-6.92, 1.63, 14.9], [-6.92, 3.26, 17.2], [0.0, 4.9, 17.2], [0.0, 0.0, 19.51], [-6.92, 1.63, 19.51], [-6.92, 3.26, 21.82], [0.0, 4.9, 21.82], [0.0, 0.0, 24.13], [-6.92, 1.63, 24.13], [-6.98, 3.25, 26.47], [-0.02, 4.92, 26.48], [-0.07, 0.28, 28.61], [-6.91, 1.73, 28.87], [-7.77, 4.79, 52.78], [-1.75, 4.79, 52.59], [-5.07, 3.15, 52.34], [-0.03, 3.15, 51.91], [-6.06, 4.78, 50.81], [-1.28, 4.78, 50.58], [-4.28, 3.15, 50.46], [-7.67, 3.15, 50.01], [-5.87, 4.78, 48.11], [-0.03, 4.8, 47.71], [-3.15, 3.12, 47.66], [-7.49, 3.16, 47.36], [-4.15, 4.76, 46.13], [-8.49, 4.8, 45.83], [-2.37, 3.13, 45.78], [-5.76, 3.15, 45.39], [-3.93, 4.78, 43.41], [-7.32, 4.8, 43.02], [-1.2, 3.12, 42.97], [-5.54, 3.16, 42.67], [-2.2, 4.76, 41.44], [-6.54, 4.8, 41.14], [-0.43, 3.13, 41.08], [-3.82, 3.15, 40.69], [-1.98, 4.78, 38.72], [-5.37, 4.8, 38.33], [-8.49, 3.12, 38.27], [-3.6, 3.16, 37.97], [-0.26, 4.76, 36.75], [-4.6, 4.8, 36.44], [-7.71, 3.13, 36.39], [-1.88, 3.14, 36.01], [-0.09, 4.78, 34.09], [-3.51, 4.75, 33.63], [-6.53, 3.14, 33.59], [-1.71, 3.13, 33.32], [-7.71, 4.73, 32.19], [-2.69, 4.77, 31.76], [-5.94, 3.12, 31.59], [-9.24, 3.15, 31.31], [-7.77, 1.52, 52.78], [-1.75, 1.53, 52.59], [-5.07, 6.42, 52.34], [-0.03, 6.42, 51.91], [-6.06, 1.52, 50.81], [-1.28, 1.52, 50.58], [-4.28, 6.42, 50.46], [-7.67, 6.42, 50.01], [-5.87, 1.51, 48.11], [-0.03, 1.53, 47.71], [-3.15, 6.38, 47.66], [-7.49, 6.42, 47.36], [-4.15, 1.5, 46.13], [-8.49, 1.54, 45.83], [-2.37, 6.39, 45.78], [-5.76, 6.41, 45.39], [-3.93, 1.51, 43.41], [-7.32, 1.53, 43.02], [-1.2, 6.38, 42.97], [-5.54, 6.42, 42.67], [-2.2, 1.5, 41.44], [-6.54, 1.54, 41.14], [-0.43, 6.39, 41.08], [-3.82, 6.41, 40.69], [-1.98, 1.51, 38.72], [-5.37, 1.53, 38.33], [-8.49, 6.38, 38.27], [-3.6, 6.42, 37.97], [-0.26, 1.5, 36.75], [-4.6, 1.54, 36.44], [-7.71, 6.39, 36.39], [-1.89, 6.39, 36.01], [-0.07, 1.49, 34.04], [-3.45, 1.49, 33.82], [-6.46, 6.41, 33.46], [-1.74, 6.4, 33.32], [-7.66, 1.53, 32.08], [-2.84, 1.53, 31.84], [-5.99, 6.37, 31.45], [-0.01, 6.38, 31.28]], "largest_force_eV_per_A": 0.038}, "notes_on_the_results": {"warnings": ["r²SCAN inverts InSb's bands, at least with spin–orbit coupling, so its shifts are those of its p and s levels at Γ, which were told apart once beforehand. Its edges are less sure for that.", "In the slab of TiS₃, the elements' potentials have shifted from the bulk's by amounts that differ by 0.26 eV, and their mean places its edges."]}, "run_times": ["structure search with the learned potential PET-MAD and D3 (120 atoms): 181 s on 16 vCPUs (AMD EPYC).", "r²SCAN+rVV10 potentials and edges of a bulk crystal in our DFT code, 2 runs (2 to 8 atoms): 4 to 5 s each on 16 vCPUs (AMD EPYC).", "HSE06 band edges of a bulk crystal in our DFT code, 2 runs (2 to 8 atoms): 6 s each on 16 vCPUs (AMD EPYC).", "r²SCAN+rVV10 relaxation of a slab in our DFT code, 3 runs (40 to 120 atoms): 65 to 381 s each on 16 vCPUs (Intel Xeon).", "r²SCAN+rVV10 single point of a slab in our DFT code, 3 runs (40 to 120 atoms): 31 to 225 s each on 16 vCPUs (AMD EPYC, Intel Xeon)."]}